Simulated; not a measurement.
{"series": "Wet etching by water, helped by F⁻, with 3 further water molecules: Si(SiH₃)–SiH₃, with H or OH on the centre", "what_changes": "the number of OH groups on the centre", "about": "These values are gathered from the members' own records, and the series may have further members that aren't given here. A pair of members is compared in the methods that have both. The methods disagree on it if two put it in opposite orders, each by more than any stated margin, and it's otherwise too close to tell if one is within that margin. Signs are counted likewise. A percentage is null where the mean size is within the margin. Agreement between methods doesn't show that they're right.", "quantities": [{"quantity": "the free-energy barrier at 25 °C, in kJ/mol, as the largest rise from the separate reactants, their complex or an intermediate", "methods_and_checks": ["Each cluster is a free molecule, whose name gives the bond that breaks after a dash, or as atoms 1 and 2 of its SMILES, and one step's rate isn't a film's etch rate. The functionals' values are def2-TZVPD single points by PySCF 2.15.1, in SMD water unless another continuum is named, on B3LYP-D4's structures, which a learned potential proposed, and with B3LYP-D4's vibrations. Any CCSD(T) is Psi4 1.11's DLPNO, with MP2's correction to the basis limit and ωB97M-V's solvation. The separate reactants are the cluster alone, and the etchant with its waters, each at 1 mol/L but for water, which is pure. Every method's barrier is along the path whose top is the lowest found by ωB97M-V, though it may start from a minimum beside that path, and every method's highest free energy is on that same path, which needn't be the lowest by the other methods. These calculations missed their check against measurements. ωB97M-V's barriers are 13 kJ/mol (17%) off on average for molecules in water, and order 49 of 53 clearly different pairs rightly, but its differences are about as far off as the measured ones are large. Against films' etch rates it's 27 kJ/mol (30%) off for Si, Ge and their compounds, and 44 (54%) too low for metals' oxides. It orders only 24 of 35 clear pairs of films rightly, and wrongly makes nitride faster than silica in dilute HF, and Ge slower than Si in H₂O₂.", "Water's own path also runs in such a bath, so a barrier above water's doesn't mean that this etchant slows the step."], "members": [{"member": "SiH₂(SiH₃)–SiH₃", "note": "Direct. Its record lists a doubt.", "ωB97M-V": 127.1, "PBE0-D3(BJ)": 130.4, "r²SCAN-D4": 131.4, "LC-ωPBE-D3(BJ)": 146.5, "CCSD(T)": 139.6, "ωB97M-V in C-PCM": 113.4}, {"member": "Si(SiH₃)(OH)₂–SiH₃", "note": "Associative.", "ωB97M-V": 88.0, "PBE0-D3(BJ)": 88.8, "r²SCAN-D4": 83.3, "LC-ωPBE-D3(BJ)": 101.5, "CCSD(T)": 96.5, "ωB97M-V in C-PCM": 78.5}], "agreement": {"margin": 4.0, "all methods": {"on_each_member's_sign": {"agree": 2, "disagree": 0}, "on_each_pair's_order": {"agree": 1, "disagree": 0}}, "PBE0-D3(BJ) against ωB97M-V": {"on_each_member's_sign": {"agree": 2, "disagree": 0}, "on_each_pair's_order": {"agree": 1, "disagree": 0}, "mean_difference": 2.05, "mean_absolute_difference_as_percent_of_the_mean_size": 1.9, "mean_absolute_difference_in_changes_between_members_as_percent_of_their_mean_size": 6.4}, "r²SCAN-D4 against ωB97M-V": {"on_each_member's_sign": {"agree": 2, "disagree": 0}, "on_each_pair's_order": {"agree": 1, "disagree": 0}, "mean_difference": -0.2, "mean_absolute_difference_as_percent_of_the_mean_size": 4.2, "mean_absolute_difference_in_changes_between_members_as_percent_of_their_mean_size": 23.0}, "LC-ωPBE-D3(BJ) against ωB97M-V": {"on_each_member's_sign": {"agree": 2, "disagree": 0}, "on_each_pair's_order": {"agree": 1, "disagree": 0}, "mean_difference": 16.5, "mean_absolute_difference_as_percent_of_the_mean_size": 15.3, "mean_absolute_difference_in_changes_between_members_as_percent_of_their_mean_size": 15.1}, "CCSD(T) against ωB97M-V": {"on_each_member's_sign": {"agree": 2, "disagree": 0}, "on_each_pair's_order": {"agree": 1, "disagree": 0}, "mean_difference": 10.5, "mean_absolute_difference_as_percent_of_the_mean_size": 9.8, "mean_absolute_difference_in_changes_between_members_as_percent_of_their_mean_size": 10.2}, "ωB97M-V in C-PCM against ωB97M-V": {"on_each_member's_sign": {"agree": 2, "disagree": 0}, "on_each_pair's_order": {"agree": 1, "disagree": 0}, "mean_difference": -11.6, "mean_absolute_difference_as_percent_of_the_mean_size": 10.8, "mean_absolute_difference_in_changes_between_members_as_percent_of_their_mean_size": 10.7}}}, {"quantity": "the path's highest free energy above the separate reactants at 25 °C, in kJ/mol", "methods_and_checks": ["Each cluster is a free molecule, whose name gives the bond that breaks after a dash, or as atoms 1 and 2 of its SMILES, and one step's rate isn't a film's etch rate. The functionals' values are def2-TZVPD single points by PySCF 2.15.1, in SMD water unless another continuum is named, on B3LYP-D4's structures, which a learned potential proposed, and with B3LYP-D4's vibrations. Any CCSD(T) is Psi4 1.11's DLPNO, with MP2's correction to the basis limit and ωB97M-V's solvation. The separate reactants are the cluster alone, and the etchant with its waters, each at 1 mol/L but for water, which is pure. Every method's barrier is along the path whose top is the lowest found by ωB97M-V, though it may start from a minimum beside that path, and every method's highest free energy is on that same path, which needn't be the lowest by the other methods. These calculations missed their check against measurements. ωB97M-V's barriers are 13 kJ/mol (17%) off on average for molecules in water, and order 49 of 53 clearly different pairs rightly, but its differences are about as far off as the measured ones are large. Against films' etch rates it's 27 kJ/mol (30%) off for Si, Ge and their compounds, and 44 (54%) too low for metals' oxides. It orders only 24 of 35 clear pairs of films rightly, and wrongly makes nitride faster than silica in dilute HF, and Ge slower than Si in H₂O₂.", "Water's own path also runs in such a bath, so a barrier above water's doesn't mean that this etchant slows the step."], "members": [{"member": "SiH₂(SiH₃)–SiH₃", "ωB97M-V": 127.1, "PBE0-D3(BJ)": 130.4, "r²SCAN-D4": 131.4, "LC-ωPBE-D3(BJ)": 146.5, "CCSD(T)": 139.6, "ωB97M-V in C-PCM": 113.4}, {"member": "Si(SiH₃)(OH)₂–SiH₃", "ωB97M-V": 88.0, "PBE0-D3(BJ)": 88.8, "r²SCAN-D4": 83.3, "LC-ωPBE-D3(BJ)": 101.5, "CCSD(T)": 96.5, "ωB97M-V in C-PCM": 78.5}], "agreement": {"margin": 4.0, "all methods": {"on_each_member's_sign": {"agree": 2, "disagree": 0}, "on_each_pair's_order": {"agree": 1, "disagree": 0}}, "PBE0-D3(BJ) against ωB97M-V": {"on_each_member's_sign": {"agree": 2, "disagree": 0}, "on_each_pair's_order": {"agree": 1, "disagree": 0}, "mean_difference": 2.05, "mean_absolute_difference_as_percent_of_the_mean_size": 1.9, "mean_absolute_difference_in_changes_between_members_as_percent_of_their_mean_size": 6.4}, "r²SCAN-D4 against ωB97M-V": {"on_each_member's_sign": {"agree": 2, "disagree": 0}, "on_each_pair's_order": {"agree": 1, "disagree": 0}, "mean_difference": -0.2, "mean_absolute_difference_as_percent_of_the_mean_size": 4.2, "mean_absolute_difference_in_changes_between_members_as_percent_of_their_mean_size": 23.0}, "LC-ωPBE-D3(BJ) against ωB97M-V": {"on_each_member's_sign": {"agree": 2, "disagree": 0}, "on_each_pair's_order": {"agree": 1, "disagree": 0}, "mean_difference": 16.5, "mean_absolute_difference_as_percent_of_the_mean_size": 15.3, "mean_absolute_difference_in_changes_between_members_as_percent_of_their_mean_size": 15.1}, "CCSD(T) against ωB97M-V": {"on_each_member's_sign": {"agree": 2, "disagree": 0}, "on_each_pair's_order": {"agree": 1, "disagree": 0}, "mean_difference": 10.5, "mean_absolute_difference_as_percent_of_the_mean_size": 9.8, "mean_absolute_difference_in_changes_between_members_as_percent_of_their_mean_size": 10.2}, "ωB97M-V in C-PCM against ωB97M-V": {"on_each_member's_sign": {"agree": 2, "disagree": 0}, "on_each_pair's_order": {"agree": 1, "disagree": 0}, "mean_difference": -11.6, "mean_absolute_difference_as_percent_of_the_mean_size": 10.8, "mean_absolute_difference_in_changes_between_members_as_percent_of_their_mean_size": 10.7}}}]}